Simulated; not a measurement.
{"formula": "GaAlP2", "space_group": "R3m", "property": "surface energy and band edges", "of": {"face": "(1 0 -1 1)", "terminations": ["P, with Al at 0.41 Å beneath it as cut", "Ga, with P at 0.41 Å beneath it as cut"]}, "method": {"name": "r²SCAN on a slab", "program": "dft"}, "notes": ["The cut breaks 8.1 Ga–P (2.37 Å) and 4.0 Al–P (2.37 Å) bonds per nm², for the two new faces together.", "The slab's two sides differ, so its energy and stress are their means, and any pair of numbers is in the order of the terminations.", "The slab is bare and stoichiometric. A learned potential (PET-OMat) chose its cut.", "The remaining notes are on the crystal's structure and ground state.", "The gap in r²SCAN is typically 20 to 30% too narrow, by our tests."], "caution": "Some of these results are doubtful; see the notes after them.", "structure": {"cell": {"a": 3.866, "c": 18.936}, "sites": [["Ga", "3a", 0, 0, 0], ["Al", "3a", 0, 0, 0.4997], ["P", "3a", 0, 0, 0.125], ["P", "3a", 0, 0, 0.6249]], "relaxed_in": "r²SCAN", "starting_structure": "a guess, made by putting other elements into another crystal's structure, and relaxing or resizing it with learned potentials", "slab": {"atoms": 56, "thickness_A": 23.1, "surface_cell": {"a": 6.7, "b": 7.73, "gamma": 73.2}}}, "values": {"mean_surface_energy_J_per_m2": null, "ionisation_energy_eV": null, "electron_affinity_eV": null}, "ground_state": {"method": "r²SCAN", "program": "dft", "energy_above_hull_meV_per_atom": 3, "magnetic_order": "none"}, "notes_on_the_results": {"notes": ["As cut, the slab has an electric field inside, from a polar cut or from charge that passes between its sides, and it wasn't relaxed. Another termination of this face needn't have one. Such a field tilts a slab's levels, and makes its energy depend on its thickness. So its figures are unreliable, and none is given as a value."], "on_the_method": {"known_error": "None applies, since it gives no value."}}, "run_times": {"this_property": ["The learned potential PET-OMat, first guess at the structure, which DFT may not use (4 atoms): 8 s on 4 vCPUs (AMD EPYC).", "The learned potential PET-OMat, screening and relaxations of candidate slabs, 5 runs (at most 128 atoms): from 30 s (1 face) to 2.2 min (12 faces) on 16 vCPUs, summing to 4.9 min.", "r²SCAN relaxation in a fixed cell, 4 runs (cell with vacuum): from 13 s (28 atoms, 9 k-points, 4 steps) to 26 s (40 atoms, 10 k-points, 4 steps) on 16 vCPUs (AMD EPYC), summing to 85 s.", "r²SCAN single point, 13 runs: from 6 s (4 atoms, 144 k-points) to 47 s (4 atoms, 2,548 k-points) on 4 vCPUs (AMD EPYC), summing to 3.7 min.", "r²SCAN single point, 10 runs: from 18 s (40 atoms, 9 k-points, cell with vacuum) to 1.9 min (56 atoms, 63 k-points, cell with vacuum) on 16 vCPUs (AMD EPYC), summing to 7.3 min.", "r²SCAN single point with band energies, 2 runs (40 atoms, cell with vacuum): 43 s (9 k-points, bands at 20 k-points) and 69 s (12 k-points, bands at 21 k-points) on 16 vCPUs (AMD EPYC).", "r²SCAN single point with band energies (4 atoms, 108 k-points, bands at 1 k-point): 4 s on 4 vCPUs (AMD EPYC).", "HSE06 single point with band energies (4 atoms, 108 k-points, bands at 1 k-point): 8 s on 16 vCPUs (AMD EPYC).", "HSE06 single point, 2 runs (28 atoms, cell with vacuum): 2.2 min (4 k-points) and 4.5 min (8 k-points) on 16 vCPUs (AMD EPYC).", "Together these used 6.2 vCPU-hours.", "These runs were for 6 cuts of its faces together."]}}